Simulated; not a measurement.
{"formula": "Sr3BiRhO6", "space_group": "R-3c", "property": "infrared spectrum", "method": {"name": "r²SCAN, from the harmonic vibrations at Γ and the Born charges", "program": "dft", "known_error": "In our tests of r²SCAN on 200 measured infrared and Raman lines of 41 crystals, half of the frequencies were within 1.6% and nine in ten within 7%, soft ones worst, but no intensity was compared with a measurement."}, "notes": ["By symmetry, the optical modes are 4A1g + 10Eg, seen in Raman spectra alone; 6A2u + 11Eu, seen in infrared spectra alone; and 5A1u + 6A2g, seen in neither.", "Only a few kinds of bond are examined in naming a mode's motion, so it may also stretch others.", "The lines are at their harmonic, transverse frequencies. Stability away from Γ wasn't calculated. Intensities are areas, averaged over directions and for a mole of the formula as it's written. A relative one has the largest as 100, and is null where symmetry forbids the line. Brackets give the direction of the field that is absorbed. Only the main shares of the kinetic energy are given.", "The values leave out spin–orbit coupling.", "The remaining notes are on the crystal's structure and ground state.", "With spin–orbit coupling a gap in r²SCAN is usually too narrow, so it needn't be nearer the real one than the gap without."], "caution": "Some of these results are doubtful; see the notes after them.", "values": {"infrared_active_lines": 17, "strongest_line_cm-1": 451, "its_intensity_km_per_mol": 1632, "total_intensity_km_per_mol": 7361, "highest_polar_longitudinal_frequency_cm-1": 560, "lines": [{"frequency_cm-1": 67, "symmetry": "Eg", "relative_intensity": null, "raman_active": true, "kinetic_energy": "Bi 80%"}, {"frequency_cm-1": 87, "symmetry": "A2g", "relative_intensity": null, "raman_active": false, "kinetic_energy": "Bi 50%, Sr 49%"}, {"frequency_cm-1": 90, "symmetry": "A2u (∥ c)", "relative_intensity": 7, "raman_active": false, "kinetic_energy": "Sr 55%, Bi 43%"}, {"frequency_cm-1": 108, "symmetry": "Eg", "relative_intensity": null, "raman_active": true, "kinetic_energy": "Sr 96%"}, {"frequency_cm-1": 113, "symmetry": "A1g", "relative_intensity": null, "raman_active": true, "kinetic_energy": "Sr 99%"}, {"frequency_cm-1": 115, "symmetry": "Eu (⊥ c)", "relative_intensity": 0, "raman_active": false, "kinetic_energy": "Sr 77%, Bi 20%"}, {"frequency_cm-1": 123, "symmetry": "Eu (⊥ c)", "relative_intensity": 3, "raman_active": false, "kinetic_energy": "Bi 40%, Sr 37%, Rh 16%"}, {"frequency_cm-1": 128, "symmetry": "A2u (∥ c)", "relative_intensity": 3, "raman_active": false, "kinetic_energy": "Sr 84%"}, {"frequency_cm-1": 134, "symmetry": "A2g", "relative_intensity": null, "raman_active": false, "kinetic_energy": "Sr 79%, Bi 20%"}, {"frequency_cm-1": 149, "symmetry": "Eu (⊥ c)", "relative_intensity": 0, "raman_active": false, "kinetic_energy": "Rh 52%, O 24%, Sr 21%", "motion": "shifts RhO₆ groups"}, {"frequency_cm-1": 151, "symmetry": "Eg", "relative_intensity": null, "raman_active": true, "kinetic_energy": "Sr 93%"}, {"frequency_cm-1": 159, "symmetry": "Eu (⊥ c)", "relative_intensity": 49, "raman_active": false, "kinetic_energy": "Sr 55%, Rh 29%"}, {"frequency_cm-1": 160, "symmetry": "A1u", "relative_intensity": null, "raman_active": false, "kinetic_energy": "Sr 94%"}, {"frequency_cm-1": 163, "symmetry": "Eg", "relative_intensity": null, "raman_active": true, "kinetic_energy": "Sr 83%, O 17%"}, {"frequency_cm-1": 178, "symmetry": "Eu (⊥ c)", "relative_intensity": 32, "raman_active": false, "kinetic_energy": "Sr 69%, Rh 18%"}, {"frequency_cm-1": 185, "symmetry": "A2g", "relative_intensity": null, "raman_active": false, "kinetic_energy": "Sr 65%, Bi 26%"}, {"frequency_cm-1": 187, "symmetry": "A2u (∥ c)", "relative_intensity": 98, "raman_active": false, "kinetic_energy": "O 35%, Rh 28%, Sr 20%", "motion": "shifts RhO₆ groups"}, {"frequency_cm-1": 197, "symmetry": "A2g", "relative_intensity": null, "raman_active": false, "kinetic_energy": "O 98%", "motion": "turns RhO₆ groups"}, {"frequency_cm-1": 200, "symmetry": "A1u", "relative_intensity": null, "raman_active": false, "kinetic_energy": "Rh 63%, O 32%", "motion": "shifts RhO₆ groups"}, {"frequency_cm-1": 226, "symmetry": "A1g", "relative_intensity": null, "raman_active": true, "kinetic_energy": "O 99%", "motion": "turns RhO₆ groups"}, {"frequency_cm-1": 230, "symmetry": "Eg", "relative_intensity": null, "raman_active": true, "kinetic_energy": "O 61%, Sr 21%, Bi 18%", "motion": "turns RhO₆ groups"}, {"frequency_cm-1": 258, "symmetry": "A2u (∥ c)", "relative_intensity": 0, "raman_active": false, "kinetic_energy": "O 98%", "motion": "bends RhO₆ groups"}, {"frequency_cm-1": 270, "symmetry": "Eu (⊥ c)", "relative_intensity": 4, "raman_active": false, "kinetic_energy": "O 98%", "motion": "bends RhO₆ groups"}, {"frequency_cm-1": 272, "symmetry": "Eg", "relative_intensity": null, "raman_active": true, "kinetic_energy": "O 100%"}, {"frequency_cm-1": 285, "symmetry": "A2g", "relative_intensity": null, "raman_active": false, "kinetic_energy": "O 91%", "motion": "bends RhO₆ groups"}, {"frequency_cm-1": 298, "symmetry": "A1u", "relative_intensity": null, "raman_active": false, "kinetic_energy": "O 97%", "motion": "bends RhO₆ groups"}, {"frequency_cm-1": 302, "symmetry": "A2u (∥ c)", "relative_intensity": 46, "raman_active": false, "kinetic_energy": "O 82%, Rh 17%", "motion": "bends RhO₆ groups"}, {"frequency_cm-1": 315, "symmetry": "Eu (⊥ c)", "relative_intensity": 5, "raman_active": false, "kinetic_energy": "O 89%", "motion": "bends RhO₆ groups"}, {"frequency_cm-1": 316, "symmetry": "Eg", "relative_intensity": null, "raman_active": true, "kinetic_energy": "O 99%", "motion": "bends RhO₆ groups"}, {"frequency_cm-1": 361, "symmetry": "Eu (⊥ c)", "relative_intensity": 9, "raman_active": false, "kinetic_energy": "O 93%", "motion": "bends RhO₆ groups"}, {"frequency_cm-1": 366, "symmetry": "Eg", "relative_intensity": null, "raman_active": true, "kinetic_energy": "O 99%", "motion": "bends RhO₆ groups"}, {"frequency_cm-1": 366, "symmetry": "Eu (⊥ c)", "relative_intensity": 8, "raman_active": false, "kinetic_energy": "O 92%", "motion": "bends RhO₆ groups"}, {"frequency_cm-1": 420, "symmetry": "A2u (∥ c)", "relative_intensity": 57, "raman_active": false, "kinetic_energy": "O 65%, Rh 33%", "motion": "stretches Rh–O antisymmetrically"}, {"frequency_cm-1": 438, "symmetry": "A1g", "relative_intensity": null, "raman_active": true, "kinetic_energy": "O 100%", "motion": "bends RhO₆ groups"}, {"frequency_cm-1": 443, "symmetry": "A1u", "relative_intensity": null, "raman_active": false, "kinetic_energy": "O 70%, Rh 30%", "motion": "stretches Rh–O antisymmetrically"}, {"frequency_cm-1": 451, "symmetry": "Eu (⊥ c)", "relative_intensity": 100, "raman_active": false, "kinetic_energy": "O 72%, Rh 27%", "motion": "stretches Rh–O antisymmetrically"}, {"frequency_cm-1": 488, "symmetry": "A1u", "relative_intensity": null, "raman_active": false, "kinetic_energy": "O 100%", "motion": "bends RhO₆ groups"}, {"frequency_cm-1": 494, "symmetry": "Eg", "relative_intensity": null, "raman_active": true, "kinetic_energy": "O 100%", "motion": "stretches Rh–O antisymmetrically"}, {"frequency_cm-1": 500, "symmetry": "Eu (⊥ c)", "relative_intensity": 31, "raman_active": false, "kinetic_energy": "O 83%, Rh 17%", "motion": "stretches Rh–O antisymmetrically"}, {"frequency_cm-1": 507, "symmetry": "A2g", "relative_intensity": null, "raman_active": false, "kinetic_energy": "O 100%", "motion": "stretches Rh–O symmetrically"}, {"frequency_cm-1": 510, "symmetry": "Eg", "relative_intensity": null, "raman_active": true, "kinetic_energy": "O 100%", "motion": "stretches Rh–O antisymmetrically"}, {"frequency_cm-1": 537, "symmetry": "A1g", "relative_intensity": null, "raman_active": true, "kinetic_energy": "O 100%", "motion": "stretches Rh–O symmetrically"}]}, "structure": {"cell": {"a": 9.733, "c": 11.765}, "sites": [["Sr", "18e", 0.3684, 0, 0.25], ["Bi", "6a", 0, 0, 0.25], ["Rh", "6b", 0, 0, 0], ["O", "36f", 0.0241, 0.1824, 0.3946]], "relaxed_in": "r²SCAN", "starting_structure": "a guess, made by putting other elements into another crystal's structure, and relaxing or resizing it with learned potentials"}, "ground_state": {"method": "r²SCAN", "program": "dft", "energy_above_hull_meV_per_atom": 0, "magnetic_order": "none"}, "notes_on_the_results": {"notes": ["The second strongest line, at 187 cm⁻¹, is 98% as strong as the strongest, so a small error could make them change places.", "The Born charges, as means over directions and each element's atoms, are 2.69 for Sr, 4.09 for Bi, 1.48 for Rh and −2.28 for O. A line's dipole needn't follow from the mean Born charges, since their principal values run from 2.27 to 7.74 for Bi, from 1.18 to 2.09 for Rh and from −2.86 to −1.30 for O.", "The remaining notes are on the crystal's structure and ground state.", "Without spin–orbit coupling, a wide gap in r²SCAN of an oxide of Bi is typically within about 10% of the measured edge of absorption."]}, "run_times": {"this_property": ["r²SCAN DFPT Γ-point phonons, permittivity and Born charges with their ground state (22 atoms, 54 k-points, further k-points of its own for the field's response): 1.9 min on 16 vCPUs (Intel Xeon)."]}}